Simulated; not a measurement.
{"formula": "BaZnAlF7", "space_group": "P2_1/c", "property": "elastic stiffness", "method": {"name": "r²SCAN, from the stresses under strains of about 1% with the atoms relaxed, at 0 K", "program": "dft", "known_error": "In our tests of r²SCAN on semiconductors and insulators without moments, the bulk modulus was typically 6% from the measured one (167 crystals), and the shear modulus 4%, mostly too high (57)."}, "notes": ["The constants are the independent ones, in Voigt's notation, with x along a and y in the plane of a and b.", "The first three moduli are a polycrystal's, as Hill's means of Reuss's and Voigt's bounds, and they give the sound speeds and the Debye temperature. The hydrostatic bulk modulus is a single crystal's, in the limit of zero pressure. The minimum conductivity is Cahill's estimate of what vibrations alone would carry in the same solid fully disordered, at high temperature, and isn't the crystal's.", "An elastically stable crystal can still have unstable vibrations.", "The remaining notes are on the crystal's structure and ground state.", "The gap of a halide in r²SCAN is typically 25 to 35% too narrow, by our tests."], "values": {"bulk_modulus_GPa": 71.0, "shear_modulus_GPa": 29.6, "young_modulus_GPa": 78.1, "poisson_ratio": 0.32, "elastically_stable": true, "elastic_constants_GPa": {"C11": 98.1, "C12": 45.8, "C13": 55.3, "C22": 151, "C23": 51.9, "C33": 102, "C44": 37.5, "C55": 36.2, "C66": 21.2, "C15": 13.7, "C25": 7.7, "C35": 4.3, "C46": 10.4}, "density_g_per_cm3": 4.76, "hydrostatic_bulk_modulus_GPa": 68.9, "bulk_modulus_bounds_GPa": [68.9, 73.0], "shear_modulus_bounds_GPa": [27.1, 32.2], "universal_anisotropy_index": 1.0, "bulk_over_shear_modulus": 2.39, "young_moduli_along_x_y_z_GPa": [62.4, 120, 64.9], "linear_compressibilities_along_x_y_z_per_TPa": [6.51, 3.17, 4.83], "longitudinal_sound_speed_km_per_s": 4.82, "transverse_sound_speed_km_per_s": 2.5, "mean_sound_speed_km_per_s": 2.79, "debye_temperature_K": 357, "minimum_lattice_thermal_conductivity_W_per_m_K": 1.0}, "structure": {"cell": {"a": 5.306, "b": 10.672, "c": 8.968, "beta": 94.69}, "sites": [["Ba", "4e", 0.2229, 0.1681, 0.0417], ["Zn", "4e", 0.1867, 0.563, 0.1136], ["Al", "4e", 0.3091, 0.6216, 0.7367], ["F", "4e", 0.0223, 0.5263, 0.7287], ["F", "4e", 0.1175, 0.7358, 0.2086], ["F", "4e", 0.1557, 0.0952, 0.4976], ["F", "4e", 0.2894, 0.594, 0.5355], ["F", "4e", 0.3269, 0.6494, 0.9343], ["F", "4e", 0.4117, 0.2106, 0.7802], ["F", "4e", 0.4966, 0.0223, 0.2611]], "relaxed_in": "r²SCAN", "starting_structure": "a guess, made by putting other elements into another crystal's structure, and relaxing or resizing it with learned potentials"}, "ground_state": {"method": "r²SCAN", "program": "dft", "energy_above_hull_meV_per_atom": 0, "magnetic_order": "none"}, "run_times": {"this_property": ["r²SCAN relaxation in a fixed cell for the elastic constants, 9 runs (40 atoms, 54 k-points): from 26 s to 2.0 min (both of those: 5 steps) on 16 vCPUs, summing to 10 min."]}}